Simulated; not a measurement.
{"formula": "Sc2Ge5", "space_group": "Pmmn", "property": "orbital make-up of the electronic states", "method": {"name": "r²SCAN, with Löwdin's projections of the states", "program": "our DFT code", "known_error": "In our tests on 61 crystals, our DFT code and VASP agreed within 0.05 eV on a centre and 1 point on a share nine times in ten, but another choice of orbitals often changes a share by 10 to 60% of itself, and typically moves a centre by 0.1 eV, or by 0.3 for an early metal's d and 0.7 for a metal's p."}, "notes": ["Our DFT code projects the states on free atoms' orbitals, made orthogonal by Löwdin's method, and our own script averages over energy, so counts and shares are approximate.", "A shell's centre is the mean energy of the middle 80% of its filled states, over all its element's atoms, and its marks are the means around their 10% and 90% points. Its count includes its share of the bonds, so a formally empty shell has one too.", "Energies are from the Fermi level, and states are counted down to −17 eV. A shell may have gaps between its marks, so its centre is a mean and needn't be a level. Weight in a distant band can pull a mark far out, and the centre too.", "Densities of states are of both spins, and are converged to about 5%, except beside narrow peaks and in dips. Those at the Fermi level are averaged over about 0.1 eV, so beside a steep edge they take in its tail.", "The rest of the states lies in shells that aren't named, such as most elements' outer s, or in no orbital, as between the atoms. Most metals' empty p shells aren't projected on, so their neighbours' counts and shares take in part of that weight.", "The d shell of Sc is wide enough to take in part of the neighbours' states, so its weight in the filled states and at the Fermi level can be too high."], "values": {"filled_shells": {"Sc 3d": {"electrons_per_atom": 2.0, "centre_eV": -2.06, "lower_mark_eV": -7.0, "upper_mark_eV": -0.4}, "Ge 4s": {"electrons_per_atom": 1.4, "centre_eV": -8.37, "lower_mark_eV": -11.4, "upper_mark_eV": -3.4}, "Ge 4p": {"electrons_per_atom": 2.7, "centre_eV": -3.25, "lower_mark_eV": -8.6, "upper_mark_eV": -0.8}}, "states_at_the_fermi_level_per_eV_per_atom": 0.36, "mean_states_per_eV_per_atom_in_ranges_from_the_fermi_level": {"−1.5 to 0 eV": 0.49, "−0.3 to 0 eV": 0.37, "0 to 0.3 eV": 0.31, "0 to 1.5 eV": 0.31}, "shares_at_the_fermi_level_percent": {"Ge 4p": 51, "Sc 3d": 41, "Ge 4s": 6, "the rest": 3}, "states_at_the_fermi_level_per_eV_per_atom_of_its_element": {"Sc 3d": 0.52, "Ge 4s": 0.031, "Ge 4p": 0.26}}, "structure": {"origin_choice": 2, "cell": {"a": 3.815, "b": 3.881, "c": 17.408}, "sites": [["Sc", "2a", 0.25, 0.25, 0.1268], ["Sc", "2b", 0.25, 0.75, 0.6928], ["Ge", "2a", 0.25, 0.25, 0.4288], ["Ge", "2a", 0.25, 0.25, 0.5718], ["Ge", "2a", 0.25, 0.25, 0.8345], ["Ge", "2b", 0.25, 0.75, 0.003], ["Ge", "2b", 0.25, 0.75, 0.2616]], "relaxed_in": "r²SCAN", "starting_structure": "a guess, made by putting other elements into a structure that a learned potential had relaxed, and scaling its cell"}, "ground_state": {"method": "r²SCAN", "program": "our DFT code", "energy_above_hull_meV_per_atom": 45, "magnetic_order": "none"}, "notes_on_the_results": {"notes": ["Within 1.5 eV of the Fermi level the density of states, per eV and atom and averaged over about 0.1 eV, is highest (0.62) at −1.10 eV. Within 1.5 eV of the Fermi level it is lowest (0.23) at +0.75 eV."]}, "run_times": {"this_property": ["Our DFT code, r²SCAN single point with density of states (14 atoms, 243 k-points, 1,156-point k-mesh for the density of states): 39 s on 16 vCPUs (AMD EPYC)."]}}